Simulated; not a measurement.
{"material": "Cmcm Sr₃Sn₂O₇(100) on I4₁/amd BaCu₂O₂(001)", "family": "junctions of semiconductors and insulators", "design": {"substrate": "BaCu2O2", "film": "Sr3Sn2O7", "fit": 1}, "method": "One abrupt interface between two stoichiometric slabs in vacuum, at 0 K, with the film strained to the substrate. Indices are on the axes of each space group's standard setting. Each crystal was relaxed beforehand in r²SCAN+rVV10 in VASP. The learned potential PET-MAD ranked its faces and endings, and with D3 chose the arrangement, and but for magnetic metals and some other magnets set the film's thinning and inner displacements and each slab's far face, which DFT holds as they are. r²SCAN+rVV10 in our DFT code (PAW, 480 eV, dipole correction) relaxed up to 6 Å on each side of the interface, and the same atoms of each slab alone, for up to three pairs of endings. The values are those of the pair with the highest work of separation less the cost of its two cuts, which is the potential's less what the bare slabs gain in DFT. Band edges are those of the unstrained bulk crystals in HSE06, plus any spin–orbit shift from r²SCAN in VASP, lined up by the atoms' potentials in each slab's middle, and followed to the interface along any field there.", "check_against_measurements": {"summary": "The valence offsets were compared with published measurements on 103 pairs, whatever face was measured, and the conduction offsets on 40, many of them derived from measured gaps. They were 0.91 and 0.93 eV off (root mean square). Half of the valence offsets were within 0.38 eV, but 19 missed by over 1 eV, and the worst by 3.9 eV. Sorted afterwards, those with a face that is said to be made neutral by a partly filled plane, or with a warning of a field, did no better than predicting no change, and those with a gap of over 6 eV were about 1.2 eV off. The work and the dipole are unchecked. About a fifth of the library was added after this comparison: most of its magnets, ordered alloys and semimetals, every crystal of over 24 atoms, and those with Pr, Nd or a noble gas.", "properties": {"valence offset": {"bar": "missed, with a mean error in a change of 0.92 eV, against a bar of 0.35 and 1.76 for predicting no change", "least_change_taken_as_resolved": "0.95 eV"}, "conduction offset": {"bar": "missed, with a mean error in a change of 0.70 eV, against a bar of 0.35 and 1.42 for predicting no change", "least_change_taken_as_resolved": "0.95 eV"}}}, "known_limit": "Our DFT code often warns that a k-mesh, which is shifted off Γ, lacks the crystal's symmetry. For 107 bulk crystals with that warning, the HSE06 gaps were within 0.1 eV of VASP's. Its effect on the slabs is untested.", "warnings": ["Nothing tests how far the two crystals would react in time, or whether this interface could be grown. Other faces, endings or oxygen contents can give very different values."], "caution": "Some of these results are doubtful; see the notes after them.", "substrate": {"formula": "BaCu2O2", "space_group": "I4_1/amd", "lattice_lengths_A": [5.693, 5.693, 10.027], "face": "(001)", "cells_in_the_ending": 1, "outer_planes_before_relaxing": "Cu, BaO₂ at 1.3 Å, Cu₂ at 2.5 Å (the cut goes through a plane of Cu₂, and leaves it partly filled, with Cu)", "on_the_relaxed_bare_face": "each element's outermost atom lies at a depth of 0.0 Å for Ba, 0.0 Å for O and 0.0 Å for Cu", "hse06_gap_eV": 2.58, "r2scan_rvv10_gap_without_spin_orbit_coupling_eV": 1.58, "spin_orbit_coupling_included": true, "bare_ionisation_energy_eV": 4.19, "bare_electron_affinity_eV": 1.6}, "film": {"formula": "Sr3Sn2O7", "space_group": "Cmcm", "lattice_lengths_A": [20.533, 5.791, 5.709], "face": "(100)", "cells_in_the_ending": 1, "outer_planes_before_relaxing": "Sr₂O₂, Sn₂O₂ at 1.9 Å, O₂ at 2.3 Å", "on_the_relaxed_bare_face": "each element's outermost atom lies at a depth of 0.0 Å for O, 0.2 Å for Sr and 2.0 Å for Sn", "note": "The lattice lengths are the unstrained crystal's, and the bare levels the strained film's.", "hse06_gap_eV": 4.13, "r2scan_rvv10_gap_without_spin_orbit_coupling_eV": 3.16, "spin_orbit_coupling_included": true, "bare_ionisation_energy_eV": 5.26, "bare_electron_affinity_eV": 1.13}, "fit": "1 cell of Sr₃Sn₂O₇(100) on 1 of BaCu₂O₂(001), with [001] along [100], in 32.4 Å² and 88 atoms; the film is strained by −0.3% and −1.7% in the plane and +1.0% along its normal", "values": {"valence_offset_eV": -1.93, "conduction_offset_eV": -0.38, "work_of_separation_J_per_m2": 1.78, "shortest_distance_across_A": 1.87, "interface_dipole_eV": -0.85, "alignment": "staggered (type II), with the lower conduction edge in Sr₃Sn₂O₇ and the higher valence edge in BaCu₂O₂"}, "standard_errors": {}, "definitions": {"valence_offset_eV": "The film's valence edge less the substrate's.", "conduction_offset_eV": "The film's conduction edge less the substrate's.", "work_of_separation_J_per_m2": "The energy to part the interface into two relaxed slabs, with the film still strained.", "shortest_distance_across_A": "The shortest distance between an atom of the substrate and one of the film.", "interface_dipole_eV": "How far joining raises the film's levels against the substrate's, from where a common vacuum level puts them."}, "search": ["the learned potential PET-MAD, with D3's dispersion, relaxed 32 placings, and has a work of separation of 1.88 J/m² for this one", "BaCu₂O₂ ends, before relaxing and in one cell of its face, in Cu, BaO₂ at 1.3 Å, Cu₂ at 2.5 Å (the cut goes through a plane of Cu₂, and leaves it partly filled, with Cu)", "Sr₃Sn₂O₇ ends, before relaxing and in one cell of its face, in Sr₂O₂, Sn₂O₂ at 1.9 Å, O₂ at 2.3 Å"], "other_endings": [], "bonding": "shortest distance across 1.87 Å (O–Cu, the film's atom first); contacts within 1.17 times their covalent radii and 0.7 Å of both atoms' shortest: O–Cu 3.1 per nm² at 1.87 Å, Sr–O 6.2 per nm² at 2.50–2.53 Å, O–Ba 3.1 per nm² at 2.53 Å", "structure": {"cell_A": [[5.693, 0.0, 0.0], [0.0, 5.693, 0.0], [0.0, 0.0, 51.84]], "symbols": "Cu O Ba O Cu Cu O Ba O Cu Cu O Ba O Cu Cu O Ba O Cu Cu O Ba O Cu Cu O Ba O Cu Cu O Ba O Cu Cu O Ba O Cu O O Sr Sr O O Sn Sn O O Sr Sr O O O O Sn Sn O O Sr Sr O O O O Sr Sr O O Sn Sn O O Sr Sr O O O O Sn Sn O O Sr Sr O O", "substrate_atoms": 40, "positions_from_the_learned_potential_A": [[5.68, 1.82, 6.7], [5.66, 0.02, 6.67], [2.85, 5.62, 6.63], [2.84, 2.89, 7.05], [4.2, 2.9, 8.25], [1.48, 2.89, 8.24], [5.69, 2.95, 9.31], [5.69, 0.01, 9.27], [2.84, 0.01, 9.35], [2.84, 4.25, 10.49], [2.85, 1.44, 10.51], [2.85, 2.85, 11.71], [0.0, 2.85, 11.81], [5.69, 5.69, 11.91], [1.42, 0.0, 13.06], [4.27, 0.0, 13.06], [2.85, 0.0, 14.21], [2.85, 2.85, 14.32], [5.69, 2.85, 14.42], [0.0, 1.42, 15.57], [0.0, 4.27, 15.57], [0.0, 0.0, 16.72], [2.85, 0.0, 16.82], [2.85, 2.85, 16.93], [4.27, 2.85, 18.08], [1.42, 2.85, 18.08], [0.0, 2.85, 19.23], [0.0, 0.0, 19.33], [2.85, 5.69, 19.43], [2.85, 4.26, 20.56], [2.85, 1.43, 20.55], [2.86, 2.84, 21.69], [0.01, 2.84, 21.9], [5.69, 0.04, 21.97], [1.43, 5.65, 23.11], [4.27, 5.65, 23.12], [2.85, 5.61, 24.28], [2.84, 2.76, 24.31], [5.64, 3.06, 24.44], [0.02, 4.75, 25.17], [0.12, 2.9, 45.21], [2.92, 5.12, 45.21], [0.11, 5.36, 45.01], [2.92, 2.67, 45.01], [4.36, 1.17, 43.46], [1.51, 1.16, 43.43], [0.09, 2.58, 43.2], [2.94, 5.44, 43.19], [4.37, 4.02, 42.89], [1.53, 4.0, 42.87], [2.95, 2.62, 41.15], [0.1, 5.41, 41.15], [2.95, 0.12, 41.16], [0.08, 2.21, 41.16], [4.37, 4.01, 39.43], [1.52, 4.01, 39.43], [2.95, 5.44, 39.13], [0.1, 2.58, 39.13], [4.37, 1.16, 38.88], [1.52, 1.16, 38.89], [2.94, 2.63, 37.28], [0.1, 5.39, 37.28], [2.94, 5.14, 37.09], [0.1, 2.88, 37.09], [0.11, 0.03, 34.88], [2.94, 2.3, 34.88], [0.1, 2.55, 34.69], [2.94, 5.47, 34.69], [4.37, 4.01, 33.09], [1.52, 4.01, 33.07], [0.1, 5.43, 32.84], [2.95, 2.59, 32.84], [4.37, 1.17, 32.54], [1.52, 1.16, 32.54], [3.0, 5.46, 30.82], [0.16, 2.56, 30.83], [2.9, 2.95, 30.79], [0.03, 5.07, 30.8], [4.53, 1.35, 29.02], [1.68, 0.97, 29.01], [2.91, 2.61, 28.77], [0.06, 5.41, 28.78], [4.14, 4.22, 28.5], [1.29, 3.82, 28.53], [2.79, 5.53, 26.85], [5.65, 2.47, 26.92], [2.96, 2.33, 26.75], [0.16, 0.09, 26.7]], "relaxed_positions_A": [[5.68, 1.82, 6.7], [5.66, 0.02, 6.67], [2.85, 5.62, 6.63], [2.84, 2.89, 7.05], [4.2, 2.9, 8.25], [1.48, 2.89, 8.24], [5.69, 2.95, 9.31], [5.69, 0.01, 9.27], [2.84, 0.01, 9.35], [2.84, 4.25, 10.49], [2.85, 1.44, 10.51], [2.85, 2.85, 11.71], [0.0, 2.85, 11.81], [5.69, 5.69, 11.91], [1.42, 0.0, 13.06], [4.27, 0.0, 13.06], [2.85, 0.0, 14.21], [2.85, 2.85, 14.32], [5.69, 2.85, 14.42], [0.0, 1.42, 15.57], [0.0, 4.27, 15.57], [0.0, 0.0, 16.72], [2.85, 0.0, 16.82], [2.85, 2.85, 16.93], [4.27, 2.85, 18.08], [1.42, 2.85, 18.08], [0.0, 2.85, 19.23], [0.0, 0.0, 19.33], [2.85, 5.69, 19.43], [2.85, 4.26, 20.55], [2.85, 1.43, 20.55], [2.85, 2.85, 21.68], [0.0, 2.84, 21.87], [5.7, 0.05, 21.99], [1.43, 5.66, 23.14], [4.28, 5.66, 23.15], [2.85, 5.62, 24.3], [2.84, 2.76, 24.28], [5.65, 3.05, 24.46], [0.02, 4.75, 25.16], [0.12, 2.89, 45.21], [2.92, 5.11, 45.21], [0.11, 5.35, 45.0], [2.93, 2.66, 45.01], [4.36, 1.16, 43.46], [1.51, 1.15, 43.43], [0.1, 2.57, 43.19], [2.95, 5.43, 43.19], [4.38, 4.01, 42.89], [1.53, 3.99, 42.87], [2.95, 2.61, 41.15], [0.1, 5.4, 41.15], [2.96, 0.11, 41.16], [0.08, 2.2, 41.16], [4.37, 4.0, 39.42], [1.52, 4.0, 39.43], [2.95, 5.43, 39.13], [0.1, 2.58, 39.13], [4.37, 1.16, 38.88], [1.52, 1.16, 38.89], [2.94, 2.62, 37.28], [0.1, 5.38, 37.28], [2.94, 5.14, 37.09], [0.1, 2.87, 37.09], [0.11, 0.02, 34.88], [2.94, 2.29, 34.88], [0.1, 2.54, 34.69], [2.94, 5.46, 34.69], [4.37, 4.0, 33.09], [1.52, 4.0, 33.07], [0.1, 5.42, 32.84], [2.95, 2.58, 32.83], [4.37, 1.16, 32.54], [1.53, 1.15, 32.54], [3.01, 5.45, 30.8], [0.16, 2.56, 30.81], [2.9, 2.93, 30.8], [0.04, 5.07, 30.81], [4.53, 1.35, 29.03], [1.68, 0.96, 29.02], [2.91, 2.6, 28.77], [0.06, 5.41, 28.78], [4.12, 4.24, 28.54], [1.27, 3.79, 28.56], [2.79, 5.52, 26.82], [5.65, 2.46, 26.88], [2.96, 2.32, 26.76], [0.15, 0.07, 26.72]], "largest_force_eV_per_A": 0.011}, "notes_on_the_results": {"warnings": ["BaCu₂O₂'s bare levels, and so the dipole, are those of its partly filled plane, and may be far from a real surface's. So may the line-up, where the crystals hardly bond.", "Alone, the slab of BaCu₂O₂ has rearranged, moving an atom of Cu by 1.2 Å. Its bare levels are that slab's, and the work is measured against it."]}, "run_times": ["structure search with the learned potential PET-MAD and D3 (88 atoms): 241 s on 16 vCPUs (AMD EPYC).", "r²SCAN+rVV10 potentials and edges of a bulk crystal in our DFT code, 2 runs (10 to 24 atoms): 6 to 11 s each on 16 vCPUs (AMD EPYC).", "HSE06 band edges of a bulk crystal in our DFT code (10 atoms): 7 s on 16 vCPUs (AMD EPYC).", "HSE06 band edges of a bulk crystal in our DFT code (24 atoms): 8 s on 60 vCPUs (AMD EPYC).", "r²SCAN+rVV10 relaxation of a slab in our DFT code, 3 runs (40 to 88 atoms): 21 to 336 s each on 16 vCPUs (AMD EPYC).", "r²SCAN+rVV10 single point of a slab in our DFT code, 3 runs (40 to 88 atoms): 15 to 89 s each on 16 vCPUs (AMD EPYC)."]}